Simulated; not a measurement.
{"formula": "CsCdVO4", "space_group": "P2_1", "property": "Bader charges", "method": {"name": "r²SCAN, with Bader's analysis of the density", "program": "our DFT code", "known_error": "In our tests on over 100 crystals, our DFT code's and VASP's mean charges of an element differed by 0.01 e in the median, and by about 0.3 e at most, in perchlorates, where our DFT code's match a calculation with all the electrons."}, "notes": ["A Bader charge is not an oxidation state: in a salt it's usually smaller, and in an alloy it also counts how the atoms share the space.", "Our own script averages the atoms' charges, and gives any maximum of the density on a bond between two like atoms of a non-metal or metalloid to those atoms.", "The remaining notes are on the crystal's structure and ground state.", "In a chromate or an alkali metal's vanadate, the gap in r²SCAN can be too wide, as four were by 15 to 23% in our tests."], "caution": "The crystal's structure or ground state is in some doubt; see the notes after the results.", "values": {"mean_charges_e": {"Cs": 0.89, "Cd": 1.34, "V": 2.25, "O": -1.12}, "mean_basin_volumes_Å3": {"Cs": 36.9, "Cd": 17.6, "V": 7.6, "O": 18.1}}, "structure": {"cell": {"a": 9.598, "b": 5.837, "c": 9.765, "beta": 90.2}, "sites": [["Cs", "2a", 0.0088, 0, 0.3067], ["Cs", "2a", 0.4931, 0.5469, 0.7987], ["Cd", "2a", 0.1799, 0.9975, 0.9055], ["Cd", "2a", 0.3379, 0.5567, 0.427], ["V", "2a", 0.1978, 0.4987, 0.0978], ["V", "2a", 0.3005, 0.0179, 0.5702], ["O", "2a", 0.0334, 0.5299, 0.1612], ["O", "2a", 0.1955, 0.7852, 0.5474], ["O", "2a", 0.2305, 0.2384, 0.4784], ["O", "2a", 0.2119, 0.6347, 0.9429], ["O", "2a", 0.2343, 0.2122, 0.0773], ["O", "2a", 0.3145, 0.6176, 0.2104], ["O", "2a", 0.3174, 0.0898, 0.7397], ["O", "2a", 0.4592, -0.0675, 0.5032]], "relaxed_in": "r²SCAN", "starting_structure": "a guess, made by putting other elements into another crystal's structure, and relaxing or resizing it with learned potentials"}, "ground_state": {"method": "r²SCAN", "program": "our DFT code", "energy_above_hull_meV_per_atom": 0, "magnetic_order": "none"}, "notes_on_the_results": {"notes": ["The remaining notes are on the crystal's structure and ground state.", "The crystal's relaxation moved far from the starting structure."]}, "run_times": {"this_property": ["Our DFT code, r²SCAN single point with Bader charges (28 atoms, 72 k-points): 47 s on 16 vCPUs (Intel Xeon)."]}}